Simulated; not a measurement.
{"material": "Fm-3m Cu(100) on Pa-3 FeS₂(100)", "family": "metals on semiconductors and insulators", "design": {"substrate": "FeS2", "film": "Cu", "fit": 1}, "method": "One abrupt interface between two stoichiometric slabs in vacuum, at 0 K, with the film strained to the substrate. Indices are on the axes of each space group's standard setting. Each crystal was relaxed beforehand in r²SCAN+rVV10 in VASP. The learned potential PET-MAD ranked its faces and endings, and with D3 chose the arrangement, and but for magnetic metals and some other magnets set the film's thinning and inner displacements and each slab's far face, which DFT holds as they are. r²SCAN+rVV10 in our DFT code (PAW, 480 eV, dipole correction) relaxed up to 6 Å on each side of the interface, and the same atoms of each slab alone, for up to three pairs of endings. The values are those of the pair with the highest work of separation less the cost of its two cuts, which is the potential's less what the bare slabs gain in DFT. Band edges are those of the unstrained bulk crystals in HSE06, plus any spin–orbit shift from r²SCAN in VASP, lined up by the atoms' potentials in each slab's middle, and followed to the interface along any field there.", "check_against_measurements": {"summary": "The barriers were compared with published measurements on 249 pairs, whatever face was measured and with a pair's two barriers related by its measured gap, and were 0.45 eV off for electrons and 0.53 for holes (root mean square), with the largest misses on wide gaps. Their differences between two substrates under one metal beat predicting none, though for electrons only narrowly without the gaps of over 5 eV, but those between two metals on one substrate didn't: they were 0.44 eV off against 0.38, though 70% of those measured at 0.2 eV or more had the right sign. The works were compared with those of 62 pairs, mostly from liquid drops on ceramics or glass and then raised by 28% (the median by which the solid metals' calculated surface energies exceed their liquids' measured surface tensions), and were 0.76 J/m² too high on average, most of all on nitrides, SiC and diamond, and their differences were worse than predicting none (1.04 against 0.54 J/m²). The dipole is unchecked. Where two metals' barriers were calculated to differ by 0.65 eV or more, the measured difference was typically a third of that, so a ranking of metals is the calculation's, and may not hold in real contacts. The 25 electron barriers that were calculated at 0.6 eV or less, with 1.5 eV or more for holes, were 0.5 eV too low on average. About a fifth of the library was added after this comparison: most of its magnets, ordered alloys and semimetals, every crystal of over 24 atoms, and those with Pr, Nd or a noble gas. Eleven electron barriers with those metals, seven of them Cr's, were then 0.77 eV off, or 0.43 without Cr on BN, which was 2.2 eV too low. Three more were stopped unfinished.", "properties": {"electron barrier": {"bar": "missed, with an error in a change of substrate of 0.63 eV, against a bar of 0.40 and 1.31 for predicting no change", "least_change_taken_as_resolved": "0.65 eV"}, "hole barrier": {"bar": "missed, with an error in a change of substrate of 0.80 eV, against a bar of 0.40 and 1.71 for predicting no change", "least_change_taken_as_resolved": "0.8 eV"}}, "failed": {"a barrier's change between two metals on one substrate": "an error of 0.44 eV, against a bar of 0.40 and 0.38 for predicting no change", "work of separation": "an error in a change of 1.04 J/m², against a bar of 0.45 and 0.54 for predicting no change"}}, "warnings": ["Nothing tests how far the two crystals would react in time, or whether this interface could be grown. Other faces, endings or oxygen contents can give very different values."], "caution": "Some of these results are doubtful; see the notes after them.", "substrate": {"formula": "FeS2", "space_group": "Pa-3", "lattice_lengths_A": [5.389, 5.389, 5.389], "face": "(100)", "cells_in_the_ending": 1, "outer_planes_before_relaxing": "S₂, Fe₂ at 0.6 Å, S₂ at 1.2 Å, S₂ at 2.7 Å", "on_the_relaxed_bare_face": "each element's outermost atom lies at a depth of 0.0 Å for S and 0.7 Å for Fe", "hse06_gap_eV": 2.24, "r2scan_rvv10_gap_without_spin_orbit_coupling_eV": 0.92, "spin_orbit_coupling_included": false, "bare_ionisation_energy_eV": 6.45, "bare_electron_affinity_eV": 4.21}, "film": {"formula": "Cu", "space_group": "Fm-3m", "lattice_lengths_A": [3.569, 3.569, 3.569], "face": "(100)", "cells_in_the_ending": 1, "outer_planes_before_relaxing": "Cu, Cu at 1.8 Å", "note": "The lattice lengths are the unstrained crystal's, and the bare levels the strained film's.", "bare_work_function_eV": 4.55}, "fit": "9 cells of Cu(100) on 2 of FeS₂(100), with [01-1] along [011], in 58.1 Å² and 171 atoms; the film is strained by +0.7% and +0.7% in the plane and −0.9% along its normal", "values": {"electron_barrier_eV": 0.42, "hole_barrier_eV": 1.82, "work_of_separation_J_per_m2": 1.76, "shortest_distance_across_A": 2.17, "interface_dipole_eV": -0.07}, "standard_errors": {}, "definitions": {"electron_barrier_eV": "The substrate's conduction edge less the Fermi level.", "hole_barrier_eV": "The Fermi level less the substrate's valence edge.", "work_of_separation_J_per_m2": "The energy to part the interface into two relaxed slabs, with the film still strained.", "shortest_distance_across_A": "The shortest distance between an atom of the substrate and one of the film.", "interface_dipole_eV": "How far joining raises the film's levels against the substrate's, from where a common vacuum level puts them."}, "search": ["the learned potential PET-MAD, with D3's dispersion, relaxed 32 placings, and has a work of separation of 1.96 J/m² for this one", "FeS₂ ends, before relaxing and in one cell of its face, in S₂, Fe₂ at 0.6 Å, S₂ at 1.2 Å, S₂ at 2.7 Å"], "other_endings": [], "bonding": "shortest distance across 2.17 Å (Cu–S, the film's atom first); contacts within 1.17 times their covalent radii and 0.7 Å of both atoms' shortest: Cu–S 12.1 per nm² at 2.17–2.45 Å, Cu–Fe 8.6 per nm² at 2.62–2.94 Å", "structure": {"cell_A": [[5.389, 5.389, 0.0], [-5.389, 5.389, 0.0], [0.0, 0.0, 48.0]], "symbols": "S S Fe Fe S S S S Fe Fe S S S S Fe Fe S S S S Fe Fe S S S S Fe Fe S S S S Fe Fe S S S S Fe Fe S S S S Fe Fe S S S S Fe Fe S S S S Fe Fe S S S S Fe Fe S S S S Fe Fe S S S S Fe Fe S S S S Fe Fe S S S S Fe Fe S S S S Fe Fe S S S S Fe Fe S S S S Fe Fe S S Cu Cu Cu Cu Cu Cu Cu Cu Cu Cu Cu Cu Cu Cu Cu Cu Cu Cu Cu Cu Cu Cu Cu Cu Cu Cu Cu Cu Cu Cu Cu Cu Cu Cu Cu Cu Cu Cu Cu Cu Cu Cu Cu Cu Cu Cu Cu Cu Cu Cu Cu Cu Cu Cu Cu Cu Cu Cu Cu Cu Cu Cu Cu", "substrate_atoms": 108, "positions_from_the_learned_potential_A": [[3.34, 4.75, 6.51], [-0.65, 7.45, 6.51], [-0.05, 0.07, 7.23], [2.74, 2.76, 7.23], [-3.33, 6.05, 7.65], [0.63, 3.36, 7.64], [3.32, 3.32, 9.18], [-0.62, 6.02, 9.18], [-0.01, 2.69, 9.79], [-2.68, 5.38, 9.79], [-3.32, 7.45, 10.41], [0.63, 4.76, 10.41], [3.31, 4.77, 11.85], [-0.62, 7.46, 11.85], [0.0, 0.0, 12.47], [2.69, 2.69, 12.47], [-3.31, 6.01, 13.09], [0.62, 3.31, 13.09], [-2.08, 8.7, 14.54], [-0.62, 6.01, 14.54], [0.0, 2.69, 15.16], [-2.69, 5.39, 15.16], [2.08, 2.08, 15.78], [0.62, 4.77, 15.78], [3.31, 4.77, 17.24], [-0.62, 7.46, 17.24], [0.0, 0.0, 17.86], [2.69, 2.69, 17.86], [-3.31, 6.01, 18.48], [0.62, 3.31, 18.48], [-2.08, 8.7, 19.93], [-0.62, 6.01, 19.93], [0.0, 2.69, 20.55], [-2.69, 5.39, 20.55], [2.08, 2.08, 21.17], [0.62, 4.77, 21.17], [3.31, 4.77, 22.63], [-0.62, 7.46, 22.63], [0.0, 0.0, 23.25], [2.69, 2.69, 23.25], [-3.31, 6.01, 23.87], [0.62, 3.31, 23.87], [3.32, 3.32, 25.31], [-0.62, 6.02, 25.32], [-0.01, 2.69, 25.93], [-2.69, 5.39, 25.93], [-3.32, 7.46, 26.53], [0.62, 4.77, 26.56], [3.35, 4.72, 28.01], [-0.66, 7.41, 28.08], [-5.36, 5.37, 28.51], [-2.72, 8.05, 28.52], [-3.39, 6.09, 29.12], [0.69, 3.36, 29.17], [-2.05, 4.75, 6.51], [-0.65, 2.06, 6.51], [-0.05, 5.45, 7.23], [-2.64, 2.76, 7.23], [2.06, 6.05, 7.65], [0.63, 8.75, 7.64], [-2.07, 3.32, 9.18], [-0.62, 0.63, 9.18], [-0.01, 8.08, 9.79], [2.7, 5.38, 9.79], [2.07, 7.45, 10.41], [0.63, 10.15, 10.41], [-2.08, 4.77, 11.85], [-0.62, 2.08, 11.85], [0.0, 5.39, 12.47], [2.69, 8.08, 12.47], [2.08, 6.01, 13.09], [0.62, 8.7, 13.09], [-2.08, 3.31, 14.54], [4.77, 6.01, 14.54], [0.0, 8.08, 15.16], [2.69, 5.39, 15.16], [2.08, 7.46, 15.78], [0.62, 10.16, 15.78], [-2.08, 4.77, 17.24], [-0.62, 2.08, 17.24], [0.0, 5.39, 17.86], [2.69, 8.08, 17.86], [2.08, 6.01, 18.48], [0.62, 8.7, 18.48], [-2.08, 3.31, 19.93], [4.77, 6.01, 19.93], [0.0, 8.08, 20.55], [2.69, 5.39, 20.55], [2.08, 7.46, 21.17], [0.62, 10.16, 21.17], [-2.08, 4.77, 22.63], [-0.62, 2.08, 22.63], [0.0, 5.39, 23.25], [2.69, 8.08, 23.25], [2.08, 6.01, 23.87], [0.62, 8.7, 23.87], [-2.07, 3.32, 25.32], [4.76, 6.01, 25.3], [0.0, 8.09, 25.94], [2.69, 5.39, 25.93], [2.07, 7.47, 26.56], [-4.77, 4.77, 26.53], [-2.02, 4.7, 28.08], [-0.67, 2.02, 28.01], [0.03, 5.35, 28.59], [2.67, 8.04, 28.58], [2.04, 6.04, 29.18], [0.66, 8.8, 29.16], [-0.37, 2.76, 41.49], [1.43, 2.76, 39.79], [-0.37, 2.76, 38.03], [1.43, 2.76, 36.29], [-0.37, 2.76, 34.56], [1.42, 2.78, 32.83], [-0.38, 2.78, 31.08], [1.43, 4.55, 41.49], [3.22, 4.55, 39.79], [1.43, 4.56, 38.03], [3.22, 4.56, 36.29], [1.43, 4.56, 34.55], [3.23, 4.55, 32.79], [1.43, 4.62, 31.06], [3.22, 6.35, 41.49], [-0.37, 0.96, 39.79], [3.22, 6.35, 38.03], [-0.37, 0.96, 36.29], [3.23, 6.35, 34.56], [-0.4, 0.94, 32.81], [3.3, 6.37, 31.03], [-3.96, 6.35, 41.49], [-2.17, 6.35, 39.79], [-3.96, 6.35, 38.03], [-2.16, 6.35, 36.29], [-3.97, 6.35, 34.55], [-2.16, 6.34, 32.82], [-4.02, 6.3, 31.19], [-2.17, 8.15, 41.49], [-0.37, 8.15, 39.79], [-2.16, 8.15, 38.03], [-0.37, 8.15, 36.29], [-2.17, 8.15, 34.55], [-0.37, 8.13, 32.81], [-2.2, 8.13, 31.08], [-0.37, 9.94, 41.49], [-3.96, 4.55, 39.79], [-0.37, 9.95, 38.03], [-3.96, 4.56, 36.29], [-0.38, 9.94, 34.56], [-3.96, 4.52, 32.85], [-0.4, 9.88, 31.0], [-2.17, 4.55, 41.49], [-0.37, 4.55, 39.79], [-2.16, 4.56, 38.03], [-0.37, 4.56, 36.29], [-2.16, 4.55, 34.57], [-0.38, 4.59, 32.8], [-2.14, 4.57, 30.97], [-0.37, 6.35, 41.49], [1.43, 6.35, 39.79], [-0.37, 6.35, 38.03], [1.43, 6.35, 36.29], [-0.37, 6.35, 34.57], [1.44, 6.36, 32.83], [-0.4, 6.36, 31.04], [1.43, 8.15, 41.49], [-2.17, 2.76, 39.79], [1.43, 8.15, 38.03], [-2.16, 2.76, 36.29], [1.43, 8.14, 34.56], [-2.14, 2.78, 32.79], [1.5, 8.14, 31.11]], "relaxed_positions_A": [[3.34, 4.75, 6.51], [-0.65, 7.45, 6.51], [-0.05, 0.07, 7.23], [2.74, 2.76, 7.23], [-3.33, 6.05, 7.65], [0.63, 3.36, 7.64], [3.32, 3.32, 9.18], [-0.62, 6.02, 9.18], [-0.01, 2.69, 9.79], [-2.68, 5.38, 9.79], [-3.32, 7.45, 10.41], [0.63, 4.76, 10.41], [3.31, 4.77, 11.85], [-0.62, 7.46, 11.85], [0.0, 0.0, 12.47], [2.69, 2.69, 12.47], [-3.31, 6.01, 13.09], [0.62, 3.31, 13.09], [-2.08, 8.7, 14.54], [-0.62, 6.01, 14.54], [0.0, 2.69, 15.16], [-2.69, 5.39, 15.16], [2.08, 2.08, 15.78], [0.62, 4.77, 15.78], [3.31, 4.77, 17.24], [-0.62, 7.46, 17.24], [0.0, 0.0, 17.86], [2.69, 2.69, 17.86], [-3.31, 6.01, 18.48], [0.62, 3.31, 18.48], [-2.08, 8.7, 19.93], [-0.62, 6.01, 19.93], [0.0, 2.69, 20.55], [-2.69, 5.39, 20.55], [2.08, 2.08, 21.17], [0.62, 4.77, 21.17], [3.31, 4.77, 22.63], [-0.62, 7.46, 22.63], [0.0, 0.0, 23.25], [2.69, 2.69, 23.25], [-3.31, 6.01, 23.87], [0.62, 3.31, 23.87], [3.32, 3.32, 25.31], [-0.62, 6.01, 25.33], [-0.01, 2.69, 25.93], [-2.69, 5.39, 25.94], [-3.32, 7.47, 26.54], [0.62, 4.77, 26.56], [3.34, 4.73, 28.01], [-0.66, 7.43, 28.09], [-5.37, 5.38, 28.53], [-2.72, 8.06, 28.56], [-3.41, 6.1, 29.13], [0.67, 3.35, 29.19], [-2.05, 4.75, 6.51], [-0.65, 2.06, 6.51], [-0.05, 5.45, 7.23], [-2.64, 2.76, 7.23], [2.06, 6.05, 7.65], [0.63, 8.75, 7.64], [-2.07, 3.32, 9.18], [-0.62, 0.63, 9.18], [-0.01, 8.08, 9.79], [2.7, 5.38, 9.79], [2.07, 7.45, 10.41], [0.63, 10.15, 10.41], [-2.08, 4.77, 11.85], [-0.62, 2.08, 11.85], [0.0, 5.39, 12.47], [2.69, 8.08, 12.47], [2.08, 6.01, 13.09], [0.62, 8.7, 13.09], [-2.08, 3.31, 14.54], [4.77, 6.01, 14.54], [0.0, 8.08, 15.16], [2.69, 5.39, 15.16], [2.08, 7.46, 15.78], [0.62, 10.16, 15.78], [-2.08, 4.77, 17.24], [-0.62, 2.08, 17.24], [0.0, 5.39, 17.86], [2.69, 8.08, 17.86], [2.08, 6.01, 18.48], [0.62, 8.7, 18.48], [-2.08, 3.31, 19.93], [4.77, 6.01, 19.93], [0.0, 8.08, 20.55], [2.69, 5.39, 20.55], [2.08, 7.46, 21.17], [0.62, 10.16, 21.17], [-2.08, 4.77, 22.63], [-0.62, 2.08, 22.63], [0.0, 5.39, 23.25], [2.69, 8.08, 23.25], [2.08, 6.01, 23.87], [0.62, 8.7, 23.87], [-2.07, 3.32, 25.32], [4.76, 6.01, 25.3], [-0.0, 8.08, 25.95], [2.69, 5.39, 25.94], [2.06, 7.46, 26.56], [-4.77, 4.77, 26.54], [-2.03, 4.73, 28.08], [-0.66, 2.04, 27.99], [0.02, 5.36, 28.63], [2.68, 8.06, 28.6], [2.05, 6.04, 29.2], [0.68, 8.8, 29.17], [-0.36, 2.74, 41.57], [1.44, 2.75, 39.87], [-0.36, 2.75, 38.11], [1.44, 2.75, 36.37], [-0.37, 2.75, 34.6], [1.43, 2.76, 32.88], [-0.34, 2.75, 31.11], [1.44, 4.54, 41.57], [3.23, 4.54, 39.87], [1.44, 4.54, 38.11], [3.24, 4.54, 36.37], [1.44, 4.55, 34.61], [3.22, 4.55, 32.83], [1.45, 4.6, 31.09], [3.23, 6.34, 41.57], [-0.36, 0.95, 39.87], [3.23, 6.34, 38.11], [-0.36, 0.95, 36.37], [3.24, 6.34, 34.61], [-0.38, 0.92, 32.83], [3.31, 6.38, 31.04], [-3.95, 6.34, 41.57], [-2.16, 6.34, 39.87], [-3.95, 6.34, 38.11], [-2.15, 6.34, 36.37], [-3.97, 6.34, 34.6], [-2.15, 6.32, 32.88], [-3.98, 6.27, 31.21], [-2.16, 8.13, 41.57], [-0.36, 8.13, 39.87], [-2.15, 8.14, 38.11], [-0.36, 8.14, 36.37], [-2.16, 8.14, 34.61], [-0.36, 8.13, 32.87], [-2.19, 8.11, 31.13], [-0.36, 9.93, 41.57], [-3.95, 4.54, 39.87], [-0.36, 9.93, 38.11], [-3.95, 4.54, 36.37], [-0.37, 9.93, 34.61], [-3.94, 4.51, 32.89], [-0.41, 9.87, 31.06], [-2.16, 4.54, 41.57], [-0.36, 4.54, 39.87], [-2.15, 4.54, 38.11], [-0.36, 4.54, 36.37], [-2.14, 4.53, 34.62], [-0.35, 4.57, 32.84], [-2.09, 4.54, 31.01], [-0.36, 6.34, 41.57], [1.44, 6.34, 39.87], [-0.36, 6.34, 38.11], [1.44, 6.34, 36.37], [-0.36, 6.34, 34.62], [1.45, 6.35, 32.86], [-0.39, 6.36, 31.1], [1.44, 8.13, 41.57], [-2.16, 2.75, 39.87], [1.44, 8.14, 38.11], [-2.15, 2.75, 36.37], [1.45, 8.13, 34.61], [-2.13, 2.76, 32.82], [1.48, 8.15, 31.14]], "largest_force_eV_per_A": 0.029}, "notes_on_the_results": {"known_limit": "Against measurements of liquid metals on crystals with a gap, this method's works of separation did worse than predicting no change. They are those of ideal, clean faces, and can be many times the measured ones, above all on diamond, SiC and nitrides. "}, "run_times": ["structure search with the learned potential PET-MAD and D3 (171 atoms): 516 s on 16 vCPUs (AMD EPYC).", "r²SCAN+rVV10 potentials and edges of a bulk crystal in our DFT code (12 atoms): 13 s on 16 vCPUs (AMD EPYC).", "HSE06 band edges of a bulk crystal in our DFT code (12 atoms): 9 s on 16 vCPUs (AMD EPYC).", "r²SCAN+rVV10 relaxation of a slab in our DFT code, 3 runs (63 to 171 atoms): 83 to 432 s each on 16 vCPUs (AMD EPYC, Intel Xeon).", "r²SCAN+rVV10 single point of a slab in our DFT code, 3 runs (63 to 171 atoms): 111 to 504 s each on 16 vCPUs (AMD EPYC, Intel Xeon)."]}